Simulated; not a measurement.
{"formula": "Rb3Sr2BiO6", "space_group": "C2/m", "property": "orbital make-up of the electronic states", "method": {"name": "r²SCAN, with Löwdin's projections of the states", "program": "our DFT code", "known_error": "In our tests on 61 crystals, our DFT code and VASP agreed within 0.05 eV on a centre and 1 point on a share nine times in ten, but another choice of orbitals often changes a share by 10 to 60% of itself, and typically moves a centre by 0.1 eV, or by 0.3 for an early metal's d and 0.7 for a metal's p."}, "notes": ["Our DFT code projects the states on free atoms' orbitals, made orthogonal by Löwdin's method, and our own script averages over energy, so counts and shares are approximate.", "A shell's centre is the mean energy of the middle 80% of its filled states, over all its element's atoms, and its marks are the means around their 10% and 90% points. Its count includes its share of the bonds, so a formally empty shell has one too.", "What a shell has below the lowest energy that is counted, as in the 2s bands of N, O and F, is left out, so its count can be short.", "Energies are from the valence-band top, and states are counted down to −12 eV, or −17 for Rb 4p and Bi 6s. A shell may have gaps between its marks, so its centre is a mean and needn't be a level. Weight in a distant band can pull a mark far out, and the centre too.", "The shares of the highest filled and the lowest empty state are means over any states that are degenerate with them. Those within 0.3 eV can differ, since a flatter band nearby can outweigh that state.", "The rest of the states lies in shells that aren't named, such as most elements' outer s, or in no orbital, as between the atoms. At the lowest empty state it is so large that the named shells are a poor description. Most metals' empty p shells aren't projected on, so their neighbours' counts and shares take in part of that weight.", "The empty d shell of Sr is projected on for the shares, and not for the counts.", "The d shell of Sr is wide enough to take in part of the neighbours' states, so its weight in the filled states can be too high.", "These states are calculated without spin–orbit coupling, which would split Bi 6p and Rb 4p.", "The remaining notes are on the crystal's structure and ground state.", "The gap in r²SCAN is typically 20 to 30% too narrow, by our tests."], "structure": {"cell": {"a": 6.271, "b": 10.845, "c": 6.818, "beta": 107.88}, "sites": [["Rb", "2a", 0, 0, 0], ["Rb", "4g", 0, 0.3309, 0], ["Sr", "4h", 0, 0.1665, 0.5], ["Bi", "2d", 0, 0.5, 0.5], ["O", "4i", 0.2743, 0, 0.6864], ["O", "8j", 0.206, 0.3557, 0.6842]], "relaxed_in": "r²SCAN", "starting_structure": "a guess, made by putting other elements into a known structure and scaling its cell"}, "values": {"filled_shells": {"Rb 4p": {"electrons_per_atom": 6.0, "centre_eV": -9.92, "lower_mark_eV": -10.5, "upper_mark_eV": -9.6}, "Bi 6s": {"electrons_per_atom": 1.1, "centre_eV": -7.84, "lower_mark_eV": -8.7, "upper_mark_eV": -7.8}, "Bi 6p": {"electrons_per_atom": 1.2, "centre_eV": -2.89, "lower_mark_eV": -3.0, "upper_mark_eV": -2.7}, "O 2p": {"electrons_per_atom": 5.2, "centre_eV": -0.9, "lower_mark_eV": -2.9, "upper_mark_eV": -0.2}}, "shares_within_0.3_eV_of_the_valence_band_top_percent": {"O 2p": 95, "Sr 4d": 2, "the rest": 4}, "shares_within_0.3_eV_of_the_conduction_band_bottom_percent": {"O 2p": 41, "Bi 6s": 17, "Sr 4d": 6, "the rest": 36}, "shares_of_the_highest_filled_state_percent": {"O 2p": 96, "the rest": 3}, "shares_of_the_lowest_empty_state_percent": {"O 2p": 36, "Bi 6s": 15, "Sr 4d": 6, "the rest": 44}}, "ground_state": {"method": "r²SCAN", "program": "our DFT code", "energy_above_hull_meV_per_atom": 0, "magnetic_order": "none"}, "notes_on_the_results": {"notes": ["The highest energy at which Rb 4p holds most of the states is −9.41 eV, and the next band begins 1.50 eV above that."]}, "run_times": {"this_property": ["Our DFT code, r²SCAN single point with density of states, 2 runs (12 atoms, 100 k-points, 1,089-point k-mesh for the density of states): 20 to 41 s each on 16 vCPUs.", "Of these, the runs added for the analysis of the shells (methods run: r²SCAN) used 11 vCPU-minutes.", "Of these, the runs added for the analysis of the band edges (methods run: r²SCAN) used 5.3 vCPU-minutes.", "A calculation may also rest on runs that weren't added for it."]}}